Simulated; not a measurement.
{"series": "Paramagnetic pairs with N on a site of P in zinc-blende GaP, at the charge 0", "what_changes": "its partner (a small v is a vacancy)", "about": "These values are gathered from the members' own records, and the series may have further members that aren't given here. A pair of members is compared in the methods that have both. The methods disagree on it if two put it in opposite orders, each by more than any stated margin, and it's otherwise too close to tell if one is within that margin. Signs are counted likewise. A percentage is null where the mean size is within the margin. Agreement between methods doesn't show that they're right.", "quantities": [{"quantity": "the principal hyperfine coupling of ⁶⁹Ga, for the shell and along the axis where it's largest in HSE06, in MHz", "methods_and_checks": ["These are calculated by DFT in VASP, in HSE06, a dielectric-dependent PBE0, r²SCAN and PBEsol, all at HSE06's static structure, with no spin–orbit coupling. Even in the hybrids, a small isotropic part can be off by tens of per cent or more for that reason, as each record's tests on radicals show. Each cell has one k-point. For the same spin density a coupling goes as 1/S. Against measured couplings, HSE06's median error in size was 7% for nuclei other than transition-metal guests' own, which passed our check, and 39% for those, which missed it: d³ and d⁵ ions were too small, and the d⁷ and d⁸ ions of Co, Ni and Cu too large."], "members": [{"member": "H_i, S = 1/2", "HSE06": 1338.0, "DD-PBE0": 1215.0, "r²SCAN": 1281.0, "PBEsol": 1034.0}, {"member": "O_P, S = 1/2", "HSE06": 2498.0, "DD-PBE0": 2289.0, "r²SCAN": 2406.0, "PBEsol": 1978.0}, {"member": "S_P, S = 1/2", "note": "never the lowest charge", "HSE06": 2254.0, "DD-PBE0": 2011.0, "r²SCAN": 2101.0, "PBEsol": 1632.0}, {"member": "Si_Ga, S = 1/2", "note": "averaged over more symmetry than its spin has in this cell; its spin is spread widely", "HSE06": 436.0, "DD-PBE0": 418.0, "r²SCAN": 432.0, "PBEsol": 358.0}, {"member": "Te_P, S = 1/2", "note": "never the lowest charge; its spin is spread widely. In PBEsol this coupling differs between the one k-point and a mesh by 16% of the larger.", "HSE06": 1279.0, "DD-PBE0": 1186.0, "r²SCAN": 1216.0, "PBEsol": 994.0}, {"member": "v_P, S = 1/2", "note": "never the lowest charge", "HSE06": 2468.0, "DD-PBE0": 2313.0, "r²SCAN": 2375.0, "PBEsol": 2112.0}], "agreement": {"margin": 1.0, "all methods": {"on_each_member's_sign": {"agree": 6, "disagree": 0}, "on_each_pair's_order": {"agree": 14, "disagree": 1}}, "DD-PBE0 against HSE06": {"on_each_member's_sign": {"agree": 6, "disagree": 0}, "on_each_pair's_order": {"agree": 14, "disagree": 1}, "mean_difference": -140.0, "mean_absolute_difference_as_percent_of_the_mean_size": 8.2, "mean_absolute_difference_in_changes_between_members_as_percent_of_their_mean_size": 10.2}, "r²SCAN against HSE06": {"on_each_member's_sign": {"agree": 6, "disagree": 0}, "on_each_pair's_order": {"agree": 15, "disagree": 0}, "mean_difference": -77.0, "mean_absolute_difference_as_percent_of_the_mean_size": 4.5, "mean_absolute_difference_in_changes_between_members_as_percent_of_their_mean_size": 6.0}, "PBEsol against HSE06": {"on_each_member's_sign": {"agree": 6, "disagree": 0}, "on_each_pair's_order": {"agree": 14, "disagree": 1}, "mean_difference": -361.0, "mean_absolute_difference_as_percent_of_the_mean_size": 21.1, "mean_absolute_difference_in_changes_between_members_as_percent_of_their_mean_size": 23.5}}}, {"quantity": "the principal hyperfine coupling of ³¹P, for the shell and along the axis where it's largest in HSE06, in MHz", "methods_and_checks": ["These are calculated by DFT in VASP, in HSE06, a dielectric-dependent PBE0, r²SCAN and PBEsol, all at HSE06's static structure, with no spin–orbit coupling. Even in the hybrids, a small isotropic part can be off by tens of per cent or more for that reason, as each record's tests on radicals show. Each cell has one k-point. For the same spin density a coupling goes as 1/S. Against measured couplings, HSE06's median error in size was 7% for nuclei other than transition-metal guests' own, which passed our check, and 39% for those, which missed it: d³ and d⁵ ions were too small, and the d⁷ and d⁸ ions of Co, Ni and Cu too large."], "members": [{"member": "H_i, S = 1/2", "HSE06": 82.7, "DD-PBE0": 77.8, "r²SCAN": 91.8, "PBEsol": 68.4}, {"member": "O_P, S = 1/2", "HSE06": 186.0, "DD-PBE0": 173.0, "r²SCAN": 191.0, "PBEsol": 152.0}, {"member": "S_P, S = 1/2", "note": "never the lowest charge", "HSE06": 135.0, "DD-PBE0": 124.0, "r²SCAN": 123.0, "PBEsol": 99.3}, {"member": "Si_Ga, S = 1/2", "note": "averaged over more symmetry than its spin has in this cell; its spin is spread widely", "HSE06": 72.1, "DD-PBE0": 74.6, "r²SCAN": 78.0}, {"member": "Te_P, S = 1/2", "note": "never the lowest charge; its spin is spread widely. In PBEsol this coupling differs between the one k-point and a mesh by 24% of the larger.", "HSE06": 184.0, "DD-PBE0": 173.0, "r²SCAN": 175.0, "PBEsol": 151.0}, {"member": "v_P, S = 1/2", "note": "never the lowest charge", "HSE06": 201.0, "DD-PBE0": 193.0, "r²SCAN": 206.0, "PBEsol": 184.0}]}]}